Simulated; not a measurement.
{"material": "P6₃/mmc Hf(0001) on Cmcm InVO₄(010)", "family": "metals on semiconductors and insulators", "design": {"substrate": "InVO4", "film": "Hf", "fit": 1}, "method": "One abrupt interface between two stoichiometric slabs in vacuum, at 0 K, with the film strained to the substrate. Indices are on the axes of each space group's standard setting. Each crystal was relaxed beforehand in r²SCAN+rVV10 in VASP. The learned potential PET-MAD ranked its faces and endings, and with D3 chose the arrangement, and but for magnetic metals and some other magnets set the film's thinning and inner displacements and each slab's far face, which DFT holds as they are. r²SCAN+rVV10 in our DFT code (PAW, 480 eV, dipole correction) relaxed up to 6 Å on each side of the interface, and the same atoms of each slab alone, for up to three pairs of endings. The values are those of the pair with the highest work of separation less the cost of its two cuts, which is the potential's less what the bare slabs gain in DFT. Band edges are those of the unstrained bulk crystals in HSE06, plus any spin–orbit shift from r²SCAN in VASP, lined up by the atoms' potentials in each slab's middle, and followed to the interface along any field there.", "check_against_measurements": {"summary": "The barriers were compared with published measurements on 249 pairs, whatever face was measured and with a pair's two barriers related by its measured gap, and were 0.45 eV off for electrons and 0.53 for holes (root mean square), with the largest misses on wide gaps. Their differences between two substrates under one metal beat predicting none, though for electrons only narrowly without the gaps of over 5 eV, but those between two metals on one substrate didn't: they were 0.44 eV off against 0.38, though 70% of those measured at 0.2 eV or more had the right sign. The works were compared with those of 62 pairs, mostly from liquid drops on ceramics or glass and then raised by 28% (the median by which the solid metals' calculated surface energies exceed their liquids' measured surface tensions), and were 0.76 J/m² too high on average, most of all on nitrides, SiC and diamond, and their differences were worse than predicting none (1.04 against 0.54 J/m²). The dipole is unchecked. Where two metals' barriers were calculated to differ by 0.65 eV or more, the measured difference was typically a third of that, so a ranking of metals is the calculation's, and may not hold in real contacts. The 25 electron barriers that were calculated at 0.6 eV or less, with 1.5 eV or more for holes, were 0.5 eV too low on average. About a fifth of the library was added after this comparison: most of its magnets, ordered alloys and semimetals, every crystal of over 24 atoms, and those with Pr, Nd or a noble gas. Eleven electron barriers with those metals, seven of them Cr's, were then 0.77 eV off, or 0.43 without Cr on BN, which was 2.2 eV too low. Three more were stopped unfinished.", "properties": {"electron barrier": {"bar": "missed, with an error in a change of substrate of 0.63 eV, against a bar of 0.40 and 1.31 for predicting no change", "least_change_taken_as_resolved": "0.65 eV"}, "hole barrier": {"bar": "missed, with an error in a change of substrate of 0.80 eV, against a bar of 0.40 and 1.71 for predicting no change", "least_change_taken_as_resolved": "0.8 eV"}}, "failed": {"a barrier's change between two metals on one substrate": "an error of 0.44 eV, against a bar of 0.40 and 0.38 for predicting no change", "work of separation": "an error in a change of 1.04 J/m², against a bar of 0.45 and 0.54 for predicting no change"}}, "known_limit": "Against measurements of liquid metals on crystals with a gap, this method's works of separation did worse than predicting no change. They are those of ideal, clean faces, and can be many times the measured ones, above all on diamond, SiC and nitrides.", "warnings": ["Nothing tests how far the two crystals would react in time, or whether this interface could be grown. Other faces, endings or oxygen contents can give very different values."], "caution": "Some of these results are doubtful; see the notes after them.", "substrate": {"formula": "InVO4", "space_group": "Cmcm", "lattice_lengths_A": [5.751, 8.446, 6.621], "face": "(010)", "cells_in_the_ending": 1, "outer_planes_before_relaxing": "O₂, V at 0.9 Å, In₂O₂ at 2.0 Å, O₂ at 2.3 Å", "on_the_relaxed_bare_face": "each element's outermost atom lies at a depth of 0.0 Å for O, 1.1 Å for V and 2.0 Å for In", "hse06_gap_eV": 4.65, "r2scan_rvv10_gap_without_spin_orbit_coupling_eV": 3.53, "spin_orbit_coupling_included": true, "bare_ionisation_energy_eV": 9.67, "bare_electron_affinity_eV": 5.02}, "film": {"formula": "Hf", "space_group": "P6_3/mmc", "lattice_lengths_A": [3.183, 3.183, 5.022], "face": "(0001)", "cells_in_the_ending": 1, "outer_planes_before_relaxing": "Hf, Hf at 2.5 Å", "note": "The lattice lengths are the unstrained crystal's, and the bare levels the strained film's.", "bare_work_function_eV": 4.45}, "fit": "4 cells of Hf(0001) on 1 of InVO₄(010), with [1-100] along [100], in 38.1 Å² and 80 atoms; the film is strained by +4.3% and +4.0% in the plane and −1.6% along its normal", "values": {"electron_barrier_eV": 1.23, "hole_barrier_eV": 3.42, "work_of_separation_J_per_m2": 4.21, "shortest_distance_across_A": 2.05, "interface_dipole_eV": -1.8}, "standard_errors": {}, "definitions": {"electron_barrier_eV": "The substrate's conduction edge less the Fermi level.", "hole_barrier_eV": "The Fermi level less the substrate's valence edge.", "work_of_separation_J_per_m2": "The energy to part the interface into two relaxed slabs, with the film still strained.", "shortest_distance_across_A": "The shortest distance between an atom of the substrate and one of the film.", "interface_dipole_eV": "How far joining raises the film's levels against the substrate's, from where a common vacuum level puts them."}, "search": ["the learned potential PET-MAD, with D3's dispersion, relaxed 32 placings, and has a work of separation of 4.02 J/m² for this one", "InVO₄ ends, before relaxing and in one cell of its face, in O₂, V at 0.9 Å, In₂O₂ at 2.0 Å, O₂ at 2.3 Å", "Hf ends, before relaxing and in one cell of its face, in Hf, Hf at 2.5 Å"], "other_endings": [], "bonding": "shortest distance across 2.05 Å (Hf–O, the film's atom first); contacts within 1.17 times their covalent radii and 0.7 Å of both atoms' shortest: Hf–O 21.0 per nm² at 2.05–2.27 Å, Hf–V 2.6 per nm² at 2.71 Å", "structure": {"cell_A": [[5.751, 0.0, 0.0], [0.0, 6.621, 0.0], [0.0, 0.0, 44.8]], "symbols": "O O V O O In In O O V O O O O V O O In In O O V O O O O V O O In In O O V O O O O V O O In In O O V O O O O V O O In In O O V O O Hf Hf Hf Hf Hf Hf Hf Hf Hf Hf Hf Hf Hf Hf Hf Hf Hf Hf Hf Hf", "substrate_atoms": 60, "positions_from_the_learned_potential_A": [[2.88, 3.61, 6.57], [2.88, 6.29, 6.55], [2.87, 4.96, 7.46], [4.42, 4.97, 8.5], [1.31, 4.97, 8.47], [5.74, 3.35, 8.79], [5.74, 6.58, 8.79], [1.34, 1.65, 8.84], [4.4, 1.66, 8.84], [2.87, 1.66, 9.79], [2.87, 2.99, 10.77], [2.87, 0.32, 10.78], [0.0, 3.58, 10.89], [0.0, 6.35, 10.89], [0.0, 4.97, 11.8], [1.48, 4.97, 12.75], [4.28, 4.97, 12.75], [2.88, 3.31, 12.93], [2.88, 0.0, 12.93], [4.28, 1.66, 13.12], [1.48, 1.66, 13.12], [0.0, 1.66, 14.09], [0.0, 3.03, 15.04], [0.0, 0.28, 15.04], [2.88, 3.59, 15.05], [2.88, 6.34, 15.05], [2.88, 4.97, 15.99], [4.35, 4.97, 16.97], [1.4, 4.97, 16.97], [0.0, 3.31, 17.16], [0.0, 0.0, 17.16], [1.4, 1.66, 17.34], [4.35, 1.66, 17.34], [2.88, 1.66, 18.32], [2.88, 3.03, 19.26], [2.88, 0.28, 19.26], [0.0, 3.59, 19.27], [0.0, 6.34, 19.27], [0.0, 4.97, 20.22], [1.48, 4.97, 21.2], [4.28, 4.97, 21.2], [2.88, 3.31, 21.38], [2.88, 0.0, 21.38], [4.28, 1.66, 21.56], [1.48, 1.66, 21.56], [5.74, 1.66, 22.55], [5.7, 3.04, 23.49], [5.69, 0.27, 23.5], [2.99, 3.61, 23.49], [2.99, 6.32, 23.49], [3.0, 4.97, 24.42], [4.41, 4.97, 25.62], [1.53, 4.97, 25.35], [0.14, 3.31, 25.59], [0.14, 0.01, 25.59], [1.65, 1.65, 25.0], [4.45, 1.66, 25.9], [2.6, 1.66, 26.37], [3.23, 3.23, 27.33], [3.23, 0.09, 27.33], [4.35, 4.97, 38.25], [5.31, 3.32, 35.89], [4.35, 4.97, 33.36], [5.27, 3.34, 30.82], [4.29, 4.97, 27.9], [4.35, 1.66, 38.25], [5.31, 0.01, 35.89], [4.35, 1.66, 33.36], [5.27, 6.6, 30.82], [4.69, 1.66, 28.09], [1.47, 0.01, 38.25], [2.44, 4.97, 35.89], [1.48, 0.01, 33.36], [2.5, 4.97, 30.88], [1.56, 0.03, 28.55], [1.47, 3.32, 38.25], [2.44, 1.66, 35.89], [1.48, 3.32, 33.36], [2.47, 1.66, 30.96], [1.56, 3.29, 28.55]], "relaxed_positions_A": [[2.88, 3.61, 6.57], [2.88, 6.29, 6.55], [2.87, 4.96, 7.46], [4.42, 4.97, 8.5], [1.31, 4.97, 8.47], [5.74, 3.35, 8.79], [5.74, 6.58, 8.79], [1.34, 1.65, 8.84], [4.4, 1.66, 8.84], [2.87, 1.66, 9.79], [2.87, 2.99, 10.77], [2.87, 0.32, 10.78], [0.0, 3.58, 10.89], [0.0, 6.35, 10.89], [0.0, 4.97, 11.8], [1.48, 4.97, 12.75], [4.28, 4.97, 12.75], [2.88, 3.31, 12.93], [2.88, 0.0, 12.93], [4.28, 1.66, 13.12], [1.48, 1.66, 13.12], [0.0, 1.66, 14.09], [0.0, 3.03, 15.04], [0.0, 0.28, 15.04], [2.88, 3.59, 15.05], [2.88, 6.34, 15.05], [2.88, 4.97, 15.99], [4.35, 4.97, 16.97], [1.4, 4.97, 16.97], [0.0, 3.31, 17.16], [0.0, 0.0, 17.16], [1.4, 1.66, 17.34], [4.35, 1.66, 17.34], [2.88, 1.66, 18.32], [2.88, 3.03, 19.26], [2.88, 0.28, 19.26], [0.0, 3.59, 19.27], [0.0, 6.34, 19.27], [0.0, 4.97, 20.22], [1.48, 4.97, 21.2], [4.28, 4.97, 21.2], [2.88, 3.31, 21.38], [2.88, 0.0, 21.38], [4.28, 1.66, 21.56], [1.48, 1.66, 21.56], [5.74, 1.66, 22.57], [5.68, 3.03, 23.5], [5.68, 0.28, 23.5], [3.0, 3.61, 23.47], [3.0, 6.32, 23.47], [3.0, 4.97, 24.41], [4.38, 4.97, 25.63], [1.5, 4.97, 25.29], [0.13, 3.28, 25.65], [0.13, 0.03, 25.65], [1.68, 1.66, 24.91], [4.45, 1.66, 25.95], [2.53, 1.66, 26.34], [3.19, 3.21, 27.32], [3.19, 0.1, 27.32], [4.36, 4.97, 38.13], [5.33, 3.31, 35.77], [4.37, 4.97, 33.24], [5.28, 3.34, 30.8], [4.22, 4.97, 27.89], [4.36, 1.65, 38.13], [5.33, -0.0, 35.77], [4.37, 1.66, 33.24], [5.28, 6.59, 30.8], [4.54, 1.66, 28.16], [1.49, -0.0, 38.13], [2.45, 4.96, 35.77], [1.49, 0.0, 33.24], [2.51, 4.97, 30.85], [1.51, -0.05, 28.48], [1.49, 3.31, 38.13], [2.45, 1.65, 35.77], [1.49, 3.31, 33.24], [2.49, 1.66, 30.85], [1.51, 3.36, 28.48]], "largest_force_eV_per_A": 0.078}, "notes_on_the_results": {"warnings": ["Alone, the slab of InVO₄ has states deep in its gap, as a face that isn't fully reconstructed does. Its bare levels, the dipole and the work may therefore be far from a real surface's, and so may the line-up where the crystals hardly bond."]}, "run_times": ["structure search with the learned potential PET-MAD and D3 (80 atoms): 178 s on 16 vCPUs (AMD EPYC).", "r²SCAN+rVV10 potentials and edges of a bulk crystal in our DFT code (12 atoms): 9 s on 16 vCPUs (AMD EPYC).", "HSE06 band edges of a bulk crystal in our DFT code (12 atoms): 11 s on 16 vCPUs (Intel Xeon).", "r²SCAN+rVV10 relaxation of a slab in our DFT code, 3 runs (20 to 80 atoms): 100 to 501 s each on 16 vCPUs (Intel Xeon).", "r²SCAN+rVV10 single point of a slab in our DFT code, 3 runs (20 to 80 atoms): 86 to 493 s each on 16 vCPUs (Intel Xeon)."]}